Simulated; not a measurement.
{"property": "nucleation of a metal on a surface: a small cluster, flat against heaped", "metal": "Zn", "atoms": 3, "substrate": "bare GaN(10-10)", "series": ["Zn clusters on bare GaN(10-10), by the number of atoms", "Clusters of 3 atoms on bare GaN(10-10), by the metal", "Clusters of 3 Zn atoms, by the substrate"], "slab": "The slab was cut from the bulk crystal, with 4 bilayers and a bare, relaxed back. The lowest 2 are held. Its cell has 96 atoms.", "method": "Plane-wave PAW DFT, with a dipole correction, a 2×2 k-mesh and 0.03 eV of Gaussian smearing, from which the energies are extrapolated to none. r²SCAN+rVV10 (cutoff 510 eV) chose the structures. PBEsol (510 eV) and rev-vdW-DF2 (510 eV) relaxed those again wherever they give a value, with no wider search. All are on r²SCAN+rVV10's lattice. In the DFT code each final energy had a search for lower electronic states with collinear spins, which doesn't try every magnetic order. There is no spin–orbit, zero-point or thermal term, and no vibrations were calculated. The free atom is in each method's lowest state, which needn't be the real atom's.", "search": "The learned potentials PET-MAD-S v1.6.0 and PET-OMat-S v1.0.0 (with D3) and a third one relaxed 370 random, grown and altered starts, and any that split or came within 4.3 Å of its periodic image was dropped. r²SCAN+rVV10 at 450 eV on a 1×1 k-mesh shifted off Γ began to relax 16 of their low structures, and went on with 6, of which 2 had the full settings. A potential also chose some of the relaxations' steps, but every structure here ends on DFT's own forces (at most 0.06 eV/Å, or 0.08 in the other relaxed methods).", "definitions": "A cluster is heaped if an atom sits on top of others, or stands over 1.2 Å above one and clearly further from the slab, so an upright one counts. Any other is called flat, and can be tilted, puckered or even three-dimensional. Either may be a saddle. One under which a bond of the slab has parted counts apart, as reacted. Reactions, alloying and defects weren't searched for. But for their difference, the energies are of the lower of flat and heaped, and a positive binding is a gain.", "known_errors": "This method missed our own marks against measurements. In r²SCAN+rVV10, dimers' binding on metals had a median error of 47% (0.09 eV; always guessing the measured median gives 34%), too strong in 6 of 14, with the right sign in 10 of 11 changes over 0.1 eV. Lone atoms' binding, nearly all on metals, had a median error of 26% (0.53 eV; always guessing the measured median gives 15%), too strong in 21 of 26, with the right sign in 48 of 62 changes over 0.1 eV. Whether the flat cluster of six is the lower gave the observed wetting in 50 of 59 pairs, and wrongly said 'wets' in 9 and 'does not wet' in 0, while guessing that metals alone are wetted gets 50. No nitride, silica or passivated face was among these. A search of twice the effort from another seed, on 25 random pairs of this sort, ended over 0.1 eV lower for 8 of 129 structures and as much higher for 1 (by at most 1.2 eV, or 11% of that one's binding against free atoms). It found 6 forms that the first hadn't, and missed 3. With a denser mesh (and a metal one layer thicker) or a wider sheet, the binding per atom of 12 clusters of four against free atoms moved by at most 0.09 eV (2%). Heaped less flat moved by at most 0.11 eV (10% of its mean size), but for one case whose new search missed the lowest heap, by 2.0 eV.", "note": "Its flat form's atoms differ in height by 1.2 Å, so that form isn't a level layer.", "energies_eV": {"heaped less flat, for the whole cluster (positive if flat is lower)": {"r²SCAN+rVV10": 0.5, "PBEsol": 0.41, "rev-vdW-DF2": 0.45}, "binding per atom, against lone adatoms": {"r²SCAN+rVV10": 0.04, "PBEsol": 0.07, "rev-vdW-DF2": 0.04}, "binding of the last atom, against a lone adatom": {"r²SCAN+rVV10": 0.17, "PBEsol": 0.18, "rev-vdW-DF2": 0.17}, "energy per atom over the bulk metal": {"r²SCAN+rVV10": 0.44, "PBEsol": 0.49, "rev-vdW-DF2": 0.22}, "binding per atom, against free atoms": {"r²SCAN+rVV10": 1.24, "PBEsol": 1.09, "rev-vdW-DF2": 0.88}}, "agreement_on_the_sign": {"heaped less flat, for the whole cluster (positive if flat is lower)": "all 3 methods agree", "binding per atom, against lone adatoms": "too close to tell, as a value is within 0.04 eV of zero"}, "structures_in_r²SCAN+rVV10": {"surface_cell_ang": [[10.85, 0.0], [-4.94, 9.09]], "flat": {"shape": "planar", "raised_atoms": 0, "distances_between_neighbours_ang": [2.46, 2.98], "each_atom's_nearest_in_the_slab_ang": ["Ga 2.87, N 2.89", "N 2.10", "N 1.96"], "heights_over_the_clean_slab's_highest_atom_but_H_ang": [2.68, 1.72, 1.5], "largest_move_of_a_slab_atom_but_H_ang": 0.56, "bader_charge_e": 0.8, "atoms'_Hirshfeld_moments_muB": [0.0, 0.0, 0.0], "moment_of_the_cell_muB": 0.0, "highest_filled_and_lowest_empty_level_on_the_mesh_from_the_vacuum_eV": [-4.84, -3.39], "binding_within_the_cluster_lifted_off_and_frozen_eV": 0.09, "binding_of_that_frozen_cluster_to_the_slab_eV": 3.64, "distance_to_its_periodic_image_ang": 5.4, "atoms_from_its_middle_ang": ["Zn -0.07 0.14 0.71", "Zn -1.15 2.13 -0.25", "Zn 1.23 -2.27 -0.47"], "nearest_slab_atoms_ang": ["N 1.89 -3.48 -1.85", "N -0.59 1.08 -1.97", "Ga -2.11 3.89 -1.69", "Ga 0.30 -0.56 -2.04", "Ga 0.20 -3.71 -2.81", "Ga 3.00 -2.19 -2.81", "Ga 0.51 2.42 -2.82", "Ga -2.31 0.88 -2.82", "N -0.72 -1.98 -2.88", "N 2.05 -0.47 -2.88", "N -0.45 4.10 -2.85", "N -3.20 2.61 -2.85"]}, "heaped": {"shape": "planar", "raised_atoms": 1, "distances_between_neighbours_ang": [2.49, 2.49, 3.18], "each_atom's_nearest_in_the_slab_ang": ["N 2.02", "N 2.02", "N 3.94"], "heights_over_the_clean_slab's_highest_atom_but_H_ang": [1.58, 1.58, 3.48], "largest_move_of_a_slab_atom_but_H_ang": 0.35, "bader_charge_e": 0.63, "atoms'_Hirshfeld_moments_muB": [0.0, 0.0, 0.0], "moment_of_the_cell_muB": 0.0, "highest_filled_and_lowest_empty_level_on_the_mesh_from_the_vacuum_eV": [-4.57, -3.3], "binding_within_the_cluster_lifted_off_and_frozen_eV": 0.28, "binding_of_that_frozen_cluster_to_the_slab_eV": 2.95, "distance_to_its_periodic_image_ang": 8.2, "atoms_from_its_middle_ang": ["Zn 1.36 0.83 -0.63", "Zn -1.44 -0.69 -0.63", "Zn 0.08 -0.14 1.27"], "nearest_slab_atoms_ang": ["N -0.81 -1.83 -2.18", "N 1.98 -0.32 -2.18", "Ga 0.39 2.58 -2.12", "Ga -2.38 1.08 -2.12", "Ga -2.55 -2.04 -3.07", "Ga 3.10 1.03 -3.07", "Ga 0.26 -0.48 -3.11", "N -3.43 -0.32 -3.11", "N 2.14 2.70 -3.11", "N -0.65 1.21 -3.11"]}}, "lone_adatom": {"binding_against_the_free_atom_eV": {"r²SCAN+rVV10": 1.2, "PBEsol": 1.03, "rev-vdW-DF2": 0.84}, "in_r²SCAN+rVV10": {"each_atom's_nearest_in_the_slab_ang": ["N 2.02"], "heights_over_the_clean_slab's_highest_atom_but_H_ang": [1.53], "largest_move_of_a_slab_atom_but_H_ang": 0.36, "bader_charge_e": 0.33, "atoms'_Hirshfeld_moments_muB": [0.0], "moment_of_the_cell_muB": 0.0, "highest_filled_and_lowest_empty_level_on_the_mesh_from_the_vacuum_eV": [-5.16, -3.6]}}, "free_atom's_unpaired_electrons": {"r²SCAN+rVV10": 0.0, "PBEsol": 0.0, "rev-vdW-DF2": 0.0, "HSE06+D3(BJ)": 0.0}, "bulk_metal_cohesive_energy_eV": {"r²SCAN+rVV10": 1.69, "PBEsol": 1.58, "rev-vdW-DF2": 1.1}, "clean_slab_in_r²SCAN+rVV10": {"band_edges_from_the_vacuum_on_a_2x2_mesh_through_Gamma_eV": [-5.87, -3.91]}, "other_runs": "Those of the lone adatom, the clean slab and the other references are in this pair's record of two atoms, and each smaller cluster's in its own.", "run_times": ["relaxations with a learned potential, and not DFT, 4 runs (99 atoms): 1 to 17 s each on one shared H100.", "search for a cluster's structures on the learned potential PET-MAD-S v1.6.0 (99 atoms): 478 s on 8 vCPUs (AMD EPYC).", "search for a cluster's structures on the learned potential PET-OMat-S v1.0.0 (99 atoms): 402 s on 8 vCPUs (AMD EPYC).", "r²SCAN+rVV10 points of a first look at a cluster, in the DFT code, 7 runs (99 atoms): 11 s each on one H100.", "r²SCAN+rVV10 points of a first look at a cluster (first steps chosen on PET-MAD-S v1.6.0, corrected to them), in the DFT code, 5 runs (99 atoms): 18 to 21 s each on one H100.", "r²SCAN+rVV10 points of a first look at a cluster (first steps chosen on PET-OMat-S v1.0.0, corrected to them), in the DFT code, 4 runs (99 atoms): 16 to 17 s each on one H100.", "r²SCAN+rVV10 points that relax a cluster (first steps chosen on PET-OMat-S v1.0.0, corrected to them), in the DFT code, 2 runs (99 atoms): 16 to 19 s each on one H100.", "r²SCAN+rVV10 points that relax a cluster (first steps chosen on PET-MAD-S v1.6.0, corrected to them), in the DFT code, 2 runs (99 atoms): 15 to 20 s each on one H100.", "r²SCAN+rVV10 points that relax a cluster, in the DFT code (99 atoms): 8 s on one H100.", "r²SCAN+rVV10 points that relax a cluster, with the search for lower states (first steps chosen on PET-OMat-S v1.0.0, corrected to them), in the DFT code (99 atoms): 22 s on one H100.", "r²SCAN+rVV10 points that relax a cluster, with the search for lower states (first steps chosen on PET-MAD-S v1.6.0, corrected to them), in the DFT code (99 atoms): 26 s on one H100.", "PBEsol points that relax a cluster, with the search for lower states (first steps chosen on PET-OMat-S v1.0.0, corrected to them), in the DFT code (99 atoms): 22 s on one H100.", "rev-vdW-DF2 points that relax a cluster, with the search for lower states (first steps chosen on PET-OMat-S v1.0.0, corrected to them), in the DFT code (99 atoms): 36 s on one H100.", "r²SCAN+rVV10 single points of a cluster lifted off its slab, with the search for lower states, in the DFT code, 2 runs (3 atoms): 9 s each on one H100.", "PBEsol points that relax a cluster, with the search for lower states (first steps chosen on PET-MAD-S v1.6.0, corrected to them), in the DFT code (99 atoms): 22 s on one H100.", "rev-vdW-DF2 points that relax a cluster, with the search for lower states (first steps chosen on PET-MAD-S v1.6.0, corrected to them), in the DFT code (99 atoms): 22 s on one H100."]}